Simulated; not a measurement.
{"series": "On α-AlF₃(01-12) at its sixfold site, one Al atom takes 1 of a neutral base", "what_changes": "the ligand", "about": "These values are gathered from the members' own records, and the series may have further members that aren't given here. A pair of members is compared in the methods that have both. The methods disagree on it if two put it in opposite orders, each by more than any stated margin, and it's otherwise too close to tell if one is within that margin. Signs are counted likewise. A percentage is null where the mean size is within the margin. Agreement between methods doesn't show that they're right.", "quantities": [{"quantity": "the energy to take up the last ligand, in eV", "methods_and_checks": ["A model of a step in thermal atomic layer etching. Materials and reagents are varied systematically, so this pair needn't be a known or workable etch. Each value is the energy of its equation's right side less the left, so a large positive one is a very unfavourable step. What isn't in square brackets is a gas. Each gas is the one written molecule, though some would condense or form dimers, as those of Al and Ga do strongly. Plane-wave PAW DFT, with no zero-point terms. Learned potentials proposed the structures, r²SCAN+rVV10 converged them, and any other method is a single point on those. RPBE has no dispersion term, so can put a state that dispersion binds, as it does a large adsorbed molecule, far too high. This sort of step hasn't been checked against measurements on surfaces. With two or more ligands on the atom, one search alone can miss a far lower form. "], "members": [{"member": "CH₃CN", "note": "[surface] + CH₃CN → [Al with 1 CH₃CN]. With 1 CH₃CN, 1 of the surface's own F has gone to a new site, and that state's energy includes this, on which the methods can differ much. By a learned potential, the surface with 1 CH₃CN on its Al atom is metastable by about 0.3 eV.", "r²SCAN+rVV10": -1.68, "HSE06-D3(BJ)": -1.53, "rev-vdW-DF2": -1.47, "RPBE": -0.75, "ωB97M-V": -1.59}, {"member": "CO", "note": "[surface] + CO → [Al with 1 CO]. With 1 CO, 1 of the surface's own F has gone to a new site, and that state's energy includes this, on which the methods can differ much. By a learned potential, the surface with 1 CO on its Al atom is metastable by about 0.7 eV.", "r²SCAN+rVV10": -0.42, "HSE06-D3(BJ)": -0.28, "rev-vdW-DF2": -0.32, "RPBE": 0.12, "ωB97M-V": -0.27}, {"member": "DME", "note": "[surface] + DME → [Al with 1 DME]. With 1 DME, 1 of the surface's own F has gone to a new site, and that state's energy includes this, on which the methods can differ much. DME is 1,2-dimethoxyethane.", "r²SCAN+rVV10": -2.76, "HSE06-D3(BJ)": -2.39, "rev-vdW-DF2": -2.28, "RPBE": -0.51, "ωB97M-V": -2.77}, {"member": "NH₃", "note": "[surface] + NH₃ → [Al with 1 NH₃]. With 1 NH₃, 1 of the surface's own F has gone to a new site, and that state's energy includes this, on which the methods can differ much. By a learned potential, the surface with 1 NH₃ on its Al atom is metastable by about 0.7 eV.", "r²SCAN+rVV10": -1.89, "HSE06-D3(BJ)": -1.78, "rev-vdW-DF2": -1.72, "RPBE": -1.16, "ωB97M-V": -1.81}, {"member": "NMe₃", "note": "[surface] + NMe₃ → [Al with 1 NMe₃]. With 1 NMe₃, 1 of the surface's own F has gone to a new site, and that state's energy includes this, on which the methods can differ much. NMe₃ is trimethylamine. By a learned potential, the surface with 1 NMe₃ on its Al atom is metastable by about 0.3 eV.", "r²SCAN+rVV10": -1.72, "HSE06-D3(BJ)": -1.54, "rev-vdW-DF2": -1.48, "RPBE": -0.35, "ωB97M-V": -1.72}, {"member": "N₂H₄", "note": "[surface] + N₂H₄ → [Al with 1 N₂H₄]. With 1 N₂H₄, 1 of the surface's own F has gone to a new site, and that state's energy includes this, on which the methods can differ much. By a learned potential, the surface with 1 N₂H₄ on its Al atom is metastable by about 0.3 eV.", "r²SCAN+rVV10": -2.7, "HSE06-D3(BJ)": -2.44, "rev-vdW-DF2": -2.44, "RPBE": -1.47, "ωB97M-V": -2.6}, {"member": "PEt₃", "note": "[surface] + PEt₃ → [Al with 1 PEt₃]. With 1 PEt₃, 1 of the surface's own F has gone to a new site, and that state's energy includes this, on which the methods can differ much. PEt₃ is triethylphosphine. By a learned potential, the surface with 1 PEt₃ on its Al atom is metastable by about 0.3 eV.", "r²SCAN+rVV10": -2.01, "HSE06-D3(BJ)": -1.95, "rev-vdW-DF2": -1.72, "RPBE": -0.35, "ωB97M-V": -1.92}, {"member": "PMe₃", "note": "[surface] + PMe₃ → [Al with 1 PMe₃]. With 1 PMe₃, 1 of the surface's own F has gone to a new site, and that state's energy includes this, on which the methods can differ much. PMe₃ is trimethylphosphine. By a learned potential, the surface with 1 PMe₃ on its Al atom is metastable by about 0.5 eV.", "r²SCAN+rVV10": -1.83, "HSE06-D3(BJ)": -1.81, "rev-vdW-DF2": -1.62, "RPBE": -0.69, "ωB97M-V": -1.73}, {"member": "THF", "note": "[surface] + THF → [Al with 1 THF]. With 1 THF, 1 of the surface's own F has gone to a new site, and that state's energy includes this, on which the methods can differ much. THF is tetrahydrofuran. By a learned potential, the surface with 1 THF on its Al atom is metastable by about 0.4 eV.", "r²SCAN+rVV10": -1.86, "HSE06-D3(BJ)": -1.65, "rev-vdW-DF2": -1.6, "RPBE": -0.58, "ωB97M-V": -1.85}, {"member": "TMEDA", "note": "[surface] + TMEDA → [Al with 1 TMEDA]. With 1 TMEDA, 1 of the surface's own F has gone to a new site, and that state's energy includes this, on which the methods can differ much. TMEDA is tetramethylethylenediamine.", "r²SCAN+rVV10": -3.01, "HSE06-D3(BJ)": -2.67, "rev-vdW-DF2": -2.49, "RPBE": -0.26, "ωB97M-V": -3.02}, {"member": "en", "note": "[surface] + en → [Al with 1 en]. With 1 en, 1 of the surface's own F has gone to a new site, and that state's energy includes this, on which the methods can differ much. en is ethylenediamine.", "r²SCAN+rVV10": -4.0, "HSE06-D3(BJ)": -3.79, "rev-vdW-DF2": -3.64, "RPBE": -2.27, "ωB97M-V": -3.91}, {"member": "py", "note": "[surface] + pyridine → [Al with 1 py]. With 1 py, 1 of the surface's own F has gone to a new site, and that state's energy includes this, on which the methods can differ much. py is pyridine. By a learned potential, the surface with 1 py on its Al atom is metastable by about 0.4 eV.", "r²SCAN+rVV10": -1.95, "HSE06-D3(BJ)": -1.83, "rev-vdW-DF2": -1.74, "RPBE": -0.84, "ωB97M-V": -1.91}], "agreement": {"margin": 0.03, "all methods but RPBE": {"on_each_member's_sign": {"agree": 12, "disagree": 0}, "on_each_pair's_order": {"agree": 56, "disagree": 3, "too_close_to_tell": 7}}, "all methods": {"on_each_member's_sign": {"agree": 11, "disagree": 1}, "on_each_pair's_order": {"agree": 36, "disagree": 26, "too_close_to_tell": 4}}, "HSE06-D3(BJ) against r²SCAN+rVV10": {"on_each_member's_sign": {"agree": 12, "disagree": 0}, "on_each_pair's_order": {"agree": 60, "disagree": 1, "too_close_to_tell": 5}, "mean_difference": 0.181, "mean_absolute_difference_as_percent_of_the_mean_size": 8.4, "mean_absolute_difference_in_changes_between_members_as_percent_of_their_mean_size": 12.8}, "rev-vdW-DF2 against r²SCAN+rVV10": {"on_each_member's_sign": {"agree": 12, "disagree": 0}, "on_each_pair's_order": {"agree": 59, "disagree": 1, "too_close_to_tell": 6}, "mean_difference": 0.276, "mean_absolute_difference_as_percent_of_the_mean_size": 12.8, "mean_absolute_difference_in_changes_between_members_as_percent_of_their_mean_size": 14.2}, "ωB97M-V against r²SCAN+rVV10": {"on_each_member's_sign": {"agree": 12, "disagree": 0}, "on_each_pair's_order": {"agree": 62, "disagree": 0, "too_close_to_tell": 4}, "mean_difference": 0.0608, "mean_absolute_difference_as_percent_of_the_mean_size": 3.0, "mean_absolute_difference_in_changes_between_members_as_percent_of_their_mean_size": 6.3}, "RPBE against r²SCAN+rVV10": {"on_each_member's_sign": {"agree": 11, "disagree": 1}, "on_each_pair's_order": {"agree": 39, "disagree": 24, "too_close_to_tell": 3}, "mean_difference": 1.39, "mean_absolute_difference_as_percent_of_the_mean_size": 64.7, "mean_absolute_difference_in_changes_between_members_as_percent_of_their_mean_size": 74.2}}}, {"quantity": "the energy for the atom to leave with its ligands, in eV", "methods_and_checks": ["A model of a step in thermal atomic layer etching. Materials and reagents are varied systematically, so this pair needn't be a known or workable etch. Each value is the energy of its equation's right side less the left, so a large positive one is a very unfavourable step. What isn't in square brackets is a gas. Each gas is the one written molecule, though some would condense or form dimers, as those of Al and Ga do strongly. Plane-wave PAW DFT, with no zero-point terms. Learned potentials proposed the structures, r²SCAN+rVV10 converged them, and any other method is a single point on those. RPBE has no dispersion term, so can put a state that dispersion binds, as it does a large adsorbed molecule, far too high. This sort of step hasn't been checked against measurements on surfaces. With two or more ligands on the atom, one search alone can miss a far lower form. "], "members": [{"member": "CH₃CN", "note": "[Al with 1 CH₃CN] → [vacancy] + AlF₃(CH₃CN). With 1 CH₃CN, 1 of the surface's own F has gone to a new site, and that state's energy includes this, on which the methods can differ much. By a learned potential, the surface with 1 CH₃CN on its Al atom is metastable by about 0.3 eV. In r²SCAN+rVV10 the vacancy can heal by 0.8 eV.", "r²SCAN+rVV10": 5.95, "HSE06-D3(BJ)": 5.4, "rev-vdW-DF2": 4.94, "RPBE": 2.93, "ωB97M-V": 5.71}, {"member": "CO", "note": "[Al with 1 CO] → [vacancy] + AlF₃(CO). With 1 CO, 1 of the surface's own F has gone to a new site, and that state's energy includes this, on which the methods can differ much. By a learned potential, the surface with 1 CO on its Al atom is metastable by about 0.7 eV. In r²SCAN+rVV10 the vacancy can heal by 0.8 eV.", "r²SCAN+rVV10": 5.43, "HSE06-D3(BJ)": 4.89, "rev-vdW-DF2": 4.49, "RPBE": 2.69, "ωB97M-V": 5.18}, {"member": "DME", "note": "[Al with 1 DME] → [vacancy] + AlF₃(DME). With 1 DME, 1 of the surface's own F has gone to a new site, and that state's energy includes this, on which the methods can differ much. In r²SCAN+rVV10 the vacancy can heal by 0.8 eV.", "r²SCAN+rVV10": 6.75, "HSE06-D3(BJ)": 6.12, "rev-vdW-DF2": 5.61, "RPBE": 2.92, "ωB97M-V": 6.59}, {"member": "NH₃", "note": "[Al with 1 NH₃] → [vacancy] + AlF₃(NH₃). With 1 NH₃, 1 of the surface's own F has gone to a new site, and that state's energy includes this, on which the methods can differ much. By a learned potential, the surface with 1 NH₃ on its Al atom is metastable by about 0.7 eV. In r²SCAN+rVV10 the vacancy can heal by 0.8 eV.", "r²SCAN+rVV10": 5.78, "HSE06-D3(BJ)": 5.27, "rev-vdW-DF2": 4.83, "RPBE": 2.99, "ωB97M-V": 5.54}, {"member": "NMe₃", "note": "[Al with 1 NMe₃] → [vacancy] + AlF₃(NMe₃). With 1 NMe₃, 1 of the surface's own F has gone to a new site, and that state's energy includes this, on which the methods can differ much. By a learned potential, the surface with 1 NMe₃ on its Al atom is metastable by about 0.3 eV. In r²SCAN+rVV10 the vacancy can heal by 0.8 eV.", "r²SCAN+rVV10": 5.36, "HSE06-D3(BJ)": 4.84, "rev-vdW-DF2": 4.39, "RPBE": 2.17, "ωB97M-V": 5.18}, {"member": "N₂H₄", "note": "[Al with 1 N₂H₄] → [vacancy] + AlF₃(N₂H₄). With 1 N₂H₄, 1 of the surface's own F has gone to a new site, and that state's energy includes this, on which the methods can differ much. By a learned potential, the surface with 1 N₂H₄ on its Al atom is metastable by about 0.3 eV. In r²SCAN+rVV10 the vacancy can heal by 0.8 eV.", "r²SCAN+rVV10": 6.53, "HSE06-D3(BJ)": 5.93, "rev-vdW-DF2": 5.53, "RPBE": 3.33, "ωB97M-V": 6.32}, {"member": "PEt₃", "note": "[Al with 1 PEt₃] → [vacancy] + AlF₃(PEt₃). With 1 PEt₃, 1 of the surface's own F has gone to a new site, and that state's energy includes this, on which the methods can differ much. By a learned potential, the surface with 1 PEt₃ on its Al atom is metastable by about 0.3 eV. In r²SCAN+rVV10 the vacancy can heal by 0.8 eV.", "r²SCAN+rVV10": 5.98, "HSE06-D3(BJ)": 5.47, "rev-vdW-DF2": 4.93, "RPBE": 2.31, "ωB97M-V": 5.8}, {"member": "PMe₃", "note": "[Al with 1 PMe₃] → [vacancy] + AlF₃(PMe₃). With 1 PMe₃, 1 of the surface's own F has gone to a new site, and that state's energy includes this, on which the methods can differ much. By a learned potential, the surface with 1 PMe₃ on its Al atom is metastable by about 0.5 eV. In r²SCAN+rVV10 the vacancy can heal by 0.8 eV.", "r²SCAN+rVV10": 5.91, "HSE06-D3(BJ)": 5.44, "rev-vdW-DF2": 4.93, "RPBE": 2.7, "ωB97M-V": 5.72}, {"member": "THF", "note": "[Al with 1 THF] → [vacancy] + AlF₃(THF). With 1 THF, 1 of the surface's own F has gone to a new site, and that state's energy includes this, on which the methods can differ much. By a learned potential, the surface with 1 THF on its Al atom is metastable by about 0.4 eV. In r²SCAN+rVV10 the vacancy can heal by 0.8 eV.", "r²SCAN+rVV10": 5.81, "HSE06-D3(BJ)": 5.27, "rev-vdW-DF2": 4.81, "RPBE": 2.66, "ωB97M-V": 5.63}, {"member": "TMEDA", "note": "[Al with 1 TMEDA] → [vacancy] + AlF₃(TMEDA). With 1 TMEDA, 1 of the surface's own F has gone to a new site, and that state's energy includes this, on which the methods can differ much. In r²SCAN+rVV10 the vacancy can heal by 0.8 eV.", "r²SCAN+rVV10": 6.47, "HSE06-D3(BJ)": 5.86, "rev-vdW-DF2": 5.32, "RPBE": 2.26, "ωB97M-V": 6.3}, {"member": "en", "note": "[Al with 1 en] → [vacancy] + AlF₃(en). With 1 en, 1 of the surface's own F has gone to a new site, and that state's energy includes this, on which the methods can differ much. In r²SCAN+rVV10 the vacancy can heal by 0.8 eV.", "r²SCAN+rVV10": 7.57, "HSE06-D3(BJ)": 7.0, "rev-vdW-DF2": 6.5, "RPBE": 4.05, "ωB97M-V": 7.33}, {"member": "py", "note": "[Al with 1 py] → [vacancy] + AlF₃(py). With 1 py, 1 of the surface's own F has gone to a new site, and that state's energy includes this, on which the methods can differ much. By a learned potential, the surface with 1 py on its Al atom is metastable by about 0.4 eV. In r²SCAN+rVV10 the vacancy can heal by 0.8 eV.", "r²SCAN+rVV10": 5.7, "HSE06-D3(BJ)": 5.2, "rev-vdW-DF2": 4.72, "RPBE": 2.62, "ωB97M-V": 5.51}], "agreement": {"margin": 0.03, "all methods but RPBE": {"on_each_member's_sign": {"agree": 12, "disagree": 0}, "on_each_pair's_order": {"agree": 59, "disagree": 1, "too_close_to_tell": 6}}, "all methods": {"on_each_member's_sign": {"agree": 12, "disagree": 0}, "on_each_pair's_order": {"agree": 40, "disagree": 20, "too_close_to_tell": 6}}, "HSE06-D3(BJ) against r²SCAN+rVV10": {"on_each_member's_sign": {"agree": 12, "disagree": 0}, "on_each_pair's_order": {"agree": 62, "disagree": 1, "too_close_to_tell": 3}, "mean_difference": -0.546, "mean_absolute_difference_as_percent_of_the_mean_size": 8.9, "mean_absolute_difference_in_changes_between_members_as_percent_of_their_mean_size": 8.2}, "rev-vdW-DF2 against r²SCAN+rVV10": {"on_each_member's_sign": {"agree": 12, "disagree": 0}, "on_each_pair's_order": {"agree": 62, "disagree": 0, "too_close_to_tell": 4}, "mean_difference": -1.02, "mean_absolute_difference_as_percent_of_the_mean_size": 16.7, "mean_absolute_difference_in_changes_between_members_as_percent_of_their_mean_size": 11.2}, "ωB97M-V against r²SCAN+rVV10": {"on_each_member's_sign": {"agree": 12, "disagree": 0}, "on_each_pair's_order": {"agree": 60, "disagree": 0, "too_close_to_tell": 6}, "mean_difference": -0.203, "mean_absolute_difference_as_percent_of_the_mean_size": 3.3, "mean_absolute_difference_in_changes_between_members_as_percent_of_their_mean_size": 5.3}, "RPBE against r²SCAN+rVV10": {"on_each_member's_sign": {"agree": 12, "disagree": 0}, "on_each_pair's_order": {"agree": 44, "disagree": 17, "too_close_to_tell": 5}, "mean_difference": -3.3, "mean_absolute_difference_as_percent_of_the_mean_size": 54.1, "mean_absolute_difference_in_changes_between_members_as_percent_of_their_mean_size": 70.6}}}, {"quantity": "the energy of the whole removal from this site, in eV", "methods_and_checks": ["A model of a step in thermal atomic layer etching. Materials and reagents are varied systematically, so this pair needn't be a known or workable etch. Each value is the energy of its equation's right side less the left, so a large positive one is a very unfavourable step. What isn't in square brackets is a gas. Each gas is the one written molecule, though some would condense or form dimers, as those of Al and Ga do strongly. Plane-wave PAW DFT, with no zero-point terms. Learned potentials proposed the structures, r²SCAN+rVV10 converged them, and any other method is a single point on those. RPBE has no dispersion term, so can put a state that dispersion binds, as it does a large adsorbed molecule, far too high. This sort of step hasn't been checked against measurements on surfaces. With two or more ligands on the atom, one search alone can miss a far lower form. "], "members": [{"member": "CH₃CN", "note": "[surface] + CH₃CN → [vacancy] + AlF₃(CH₃CN). In r²SCAN+rVV10 the vacancy can heal by 0.8 eV.", "r²SCAN+rVV10": 4.26, "HSE06-D3(BJ)": 3.87, "rev-vdW-DF2": 3.47, "RPBE": 2.18, "ωB97M-V": 4.12}, {"member": "CO", "note": "[surface] + CO → [vacancy] + AlF₃(CO). In r²SCAN+rVV10 the vacancy can heal by 0.8 eV.", "r²SCAN+rVV10": 5.02, "HSE06-D3(BJ)": 4.61, "rev-vdW-DF2": 4.17, "RPBE": 2.81, "ωB97M-V": 4.9}, {"member": "DME", "note": "[surface] + DME → [vacancy] + AlF₃(DME). In r²SCAN+rVV10 the vacancy can heal by 0.8 eV.", "r²SCAN+rVV10": 3.99, "HSE06-D3(BJ)": 3.73, "rev-vdW-DF2": 3.33, "RPBE": 2.42, "ωB97M-V": 3.81}, {"member": "NH₃", "note": "[surface] + NH₃ → [vacancy] + AlF₃(NH₃). In r²SCAN+rVV10 the vacancy can heal by 0.8 eV.", "r²SCAN+rVV10": 3.89, "HSE06-D3(BJ)": 3.48, "rev-vdW-DF2": 3.11, "RPBE": 1.83, "ωB97M-V": 3.73}, {"member": "NMe₃", "note": "[surface] + NMe₃ → [vacancy] + AlF₃(NMe₃). In r²SCAN+rVV10 the vacancy can heal by 0.8 eV.", "r²SCAN+rVV10": 3.63, "HSE06-D3(BJ)": 3.3, "rev-vdW-DF2": 2.91, "RPBE": 1.82, "ωB97M-V": 3.46}, {"member": "N₂H₄", "note": "[surface] + N₂H₄ → [vacancy] + AlF₃(N₂H₄). In r²SCAN+rVV10 the vacancy can heal by 0.8 eV.", "r²SCAN+rVV10": 3.84, "HSE06-D3(BJ)": 3.5, "rev-vdW-DF2": 3.09, "RPBE": 1.86, "ωB97M-V": 3.71}, {"member": "PEt₃", "note": "[surface] + PEt₃ → [vacancy] + AlF₃(PEt₃). In r²SCAN+rVV10 the vacancy can heal by 0.8 eV.", "r²SCAN+rVV10": 3.97, "HSE06-D3(BJ)": 3.52, "rev-vdW-DF2": 3.21, "RPBE": 1.96, "ωB97M-V": 3.88}, {"member": "PMe₃", "note": "[surface] + PMe₃ → [vacancy] + AlF₃(PMe₃). In r²SCAN+rVV10 the vacancy can heal by 0.8 eV.", "r²SCAN+rVV10": 4.08, "HSE06-D3(BJ)": 3.63, "rev-vdW-DF2": 3.31, "RPBE": 2.01, "ωB97M-V": 3.99}, {"member": "THF", "note": "[surface] + THF → [vacancy] + AlF₃(THF). In r²SCAN+rVV10 the vacancy can heal by 0.8 eV.", "r²SCAN+rVV10": 3.95, "HSE06-D3(BJ)": 3.62, "rev-vdW-DF2": 3.21, "RPBE": 2.08, "ωB97M-V": 3.78}, {"member": "TMEDA", "note": "[surface] + TMEDA → [vacancy] + AlF₃(TMEDA). In r²SCAN+rVV10 the vacancy can heal by 0.8 eV.", "r²SCAN+rVV10": 3.45, "HSE06-D3(BJ)": 3.19, "rev-vdW-DF2": 2.82, "RPBE": 2.0, "ωB97M-V": 3.28}, {"member": "en", "note": "[surface] + en → [vacancy] + AlF₃(en). In r²SCAN+rVV10 the vacancy can heal by 0.8 eV.", "r²SCAN+rVV10": 3.57, "HSE06-D3(BJ)": 3.21, "rev-vdW-DF2": 2.86, "RPBE": 1.79, "ωB97M-V": 3.42}, {"member": "py", "note": "[surface] + pyridine → [vacancy] + AlF₃(py). In r²SCAN+rVV10 the vacancy can heal by 0.8 eV.", "r²SCAN+rVV10": 3.75, "HSE06-D3(BJ)": 3.36, "rev-vdW-DF2": 2.98, "RPBE": 1.79, "ωB97M-V": 3.59}], "agreement": {"margin": 0.03, "all methods but RPBE": {"on_each_member's_sign": {"agree": 12, "disagree": 0}, "on_each_pair's_order": {"agree": 58, "disagree": 3, "too_close_to_tell": 5}}, "all methods": {"on_each_member's_sign": {"agree": 12, "disagree": 0}, "on_each_pair's_order": {"agree": 47, "disagree": 11, "too_close_to_tell": 8}}, "HSE06-D3(BJ) against r²SCAN+rVV10": {"on_each_member's_sign": {"agree": 12, "disagree": 0}, "on_each_pair's_order": {"agree": 59, "disagree": 1, "too_close_to_tell": 6}, "mean_difference": -0.365, "mean_absolute_difference_as_percent_of_the_mean_size": 9.2, "mean_absolute_difference_in_changes_between_members_as_percent_of_their_mean_size": 17.5}, "rev-vdW-DF2 against r²SCAN+rVV10": {"on_each_member's_sign": {"agree": 12, "disagree": 0}, "on_each_pair's_order": {"agree": 62, "disagree": 0, "too_close_to_tell": 4}, "mean_difference": -0.744, "mean_absolute_difference_as_percent_of_the_mean_size": 18.8, "mean_absolute_difference_in_changes_between_members_as_percent_of_their_mean_size": 15.7}, "ωB97M-V against r²SCAN+rVV10": {"on_each_member's_sign": {"agree": 12, "disagree": 0}, "on_each_pair's_order": {"agree": 62, "disagree": 0, "too_close_to_tell": 4}, "mean_difference": -0.144, "mean_absolute_difference_as_percent_of_the_mean_size": 3.6, "mean_absolute_difference_in_changes_between_members_as_percent_of_their_mean_size": 8.2}, "RPBE against r²SCAN+rVV10": {"on_each_member's_sign": {"agree": 12, "disagree": 0}, "on_each_pair's_order": {"agree": 49, "disagree": 9, "too_close_to_tell": 8}, "mean_difference": -1.9, "mean_absolute_difference_as_percent_of_the_mean_size": 48.2, "mean_absolute_difference_in_changes_between_members_as_percent_of_their_mean_size": 58.9}}}, {"quantity": "the energy of the whole removal from the bulk crystal, in eV", "methods_and_checks": ["A model of a step in thermal atomic layer etching. Materials and reagents are varied systematically, so this pair needn't be a known or workable etch. Each value is the energy of its equation's right side less the left, so a large positive one is a very unfavourable step. What isn't in square brackets is a gas. Each gas is the one written molecule, though some would condense or form dimers, as those of Al and Ga do strongly. Plane-wave PAW DFT, with no zero-point terms. Learned potentials proposed the structures, r²SCAN+rVV10 converged them, and any other method is a single point on those. RPBE has no dispersion term, so can put a state that dispersion binds, as it does a large adsorbed molecule, far too high. This sort of step hasn't been checked against measurements on surfaces. With two or more ligands on the atom, one search alone can miss a far lower form. "], "members": [{"member": "CH₃CN", "note": "[Al's share of the crystal] + CH₃CN → AlF₃(CH₃CN).", "r²SCAN+rVV10": 1.93, "HSE06-D3(BJ)": 1.7, "rev-vdW-DF2": 1.48, "RPBE": 0.67, "ωB97M-V": 1.85}, {"member": "CO", "note": "[Al's share of the crystal] + CO → AlF₃(CO).", "r²SCAN+rVV10": 2.69, "HSE06-D3(BJ)": 2.45, "rev-vdW-DF2": 2.19, "RPBE": 1.3, "ωB97M-V": 2.63}, {"member": "DME", "note": "[Al's share of the crystal] + DME → AlF₃(DME).", "r²SCAN+rVV10": 1.66, "HSE06-D3(BJ)": 1.57, "rev-vdW-DF2": 1.35, "RPBE": 0.91, "ωB97M-V": 1.54}, {"member": "NH₃", "note": "[Al's share of the crystal] + NH₃ → AlF₃(NH₃).", "r²SCAN+rVV10": 1.56, "HSE06-D3(BJ)": 1.32, "rev-vdW-DF2": 1.13, "RPBE": 0.32, "ωB97M-V": 1.46}, {"member": "NMe₃", "note": "[Al's share of the crystal] + NMe₃ → AlF₃(NMe₃).", "r²SCAN+rVV10": 1.31, "HSE06-D3(BJ)": 1.13, "rev-vdW-DF2": 0.93, "RPBE": 0.31, "ωB97M-V": 1.19}, {"member": "N₂H₄", "note": "[Al's share of the crystal] + N₂H₄ → AlF₃(N₂H₄).", "r²SCAN+rVV10": 1.51, "HSE06-D3(BJ)": 1.33, "rev-vdW-DF2": 1.11, "RPBE": 0.36, "ωB97M-V": 1.45}, {"member": "PEt₃", "note": "[Al's share of the crystal] + PEt₃ → AlF₃(PEt₃).", "r²SCAN+rVV10": 1.64, "HSE06-D3(BJ)": 1.36, "rev-vdW-DF2": 1.23, "RPBE": 0.46, "ωB97M-V": 1.61}, {"member": "PMe₃", "note": "[Al's share of the crystal] + PMe₃ → AlF₃(PMe₃).", "r²SCAN+rVV10": 1.75, "HSE06-D3(BJ)": 1.47, "rev-vdW-DF2": 1.33, "RPBE": 0.5, "ωB97M-V": 1.72}, {"member": "THF", "note": "[Al's share of the crystal] + THF → AlF₃(THF).", "r²SCAN+rVV10": 1.62, "HSE06-D3(BJ)": 1.45, "rev-vdW-DF2": 1.23, "RPBE": 0.57, "ωB97M-V": 1.51}, {"member": "TMEDA", "note": "[Al's share of the crystal] + TMEDA → AlF₃(TMEDA).", "r²SCAN+rVV10": 1.12, "HSE06-D3(BJ)": 1.02, "rev-vdW-DF2": 0.84, "RPBE": 0.49, "ωB97M-V": 1.01}, {"member": "en", "note": "[Al's share of the crystal] + en → AlF₃(en).", "r²SCAN+rVV10": 1.24, "HSE06-D3(BJ)": 1.05, "rev-vdW-DF2": 0.88, "RPBE": 0.28, "ωB97M-V": 1.15}, {"member": "py", "note": "[Al's share of the crystal] + pyridine → AlF₃(py).", "r²SCAN+rVV10": 1.42, "HSE06-D3(BJ)": 1.2, "rev-vdW-DF2": 0.99, "RPBE": 0.28, "ωB97M-V": 1.33}], "agreement": {"margin": 0.03, "all methods but RPBE": {"on_each_member's_sign": {"agree": 12, "disagree": 0}, "on_each_pair's_order": {"agree": 58, "disagree": 3, "too_close_to_tell": 5}}, "all methods": {"on_each_member's_sign": {"agree": 12, "disagree": 0}, "on_each_pair's_order": {"agree": 47, "disagree": 11, "too_close_to_tell": 8}}, "HSE06-D3(BJ) against r²SCAN+rVV10": {"on_each_member's_sign": {"agree": 12, "disagree": 0}, "on_each_pair's_order": {"agree": 59, "disagree": 1, "too_close_to_tell": 6}, "mean_difference": -0.2, "mean_absolute_difference_as_percent_of_the_mean_size": 12.3, "mean_absolute_difference_in_changes_between_members_as_percent_of_their_mean_size": 16.6}, "rev-vdW-DF2 against r²SCAN+rVV10": {"on_each_member's_sign": {"agree": 12, "disagree": 0}, "on_each_pair's_order": {"agree": 62, "disagree": 0, "too_close_to_tell": 4}, "mean_difference": -0.397, "mean_absolute_difference_as_percent_of_the_mean_size": 24.5, "mean_absolute_difference_in_changes_between_members_as_percent_of_their_mean_size": 16.0}, "ωB97M-V against r²SCAN+rVV10": {"on_each_member's_sign": {"agree": 12, "disagree": 0}, "on_each_pair's_order": {"agree": 62, "disagree": 0, "too_close_to_tell": 4}, "mean_difference": -0.0833, "mean_absolute_difference_as_percent_of_the_mean_size": 5.1, "mean_absolute_difference_in_changes_between_members_as_percent_of_their_mean_size": 8.7}, "RPBE against r²SCAN+rVV10": {"on_each_member's_sign": {"agree": 12, "disagree": 0}, "on_each_pair's_order": {"agree": 49, "disagree": 9, "too_close_to_tell": 8}, "mean_difference": -1.08, "mean_absolute_difference_as_percent_of_the_mean_size": 66.8, "mean_absolute_difference_in_changes_between_members_as_percent_of_their_mean_size": 58.8}}}]}